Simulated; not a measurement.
{"formula": "Sr8As5S", "space_group": "I-4", "property": "plasma frequency and Fermi velocity", "method": {"name": "r²SCAN+rVV10", "program": "The DFT code and BoltzTraP2 26.3.1", "known_error": "In our tests on 28 metals, its plasma frequencies missed the measured ones by 13% in the median and were mostly too high, most of all in the magnets Fe and FeSn, at 1.7 and 2.6 times the measured."}, "notes": ["BoltzTraP2 interpolated the bands from 192 irreducible k-points. The sums over the Fermi surface are at 300 K, without spin–orbit coupling. The plasma frequency is Drude's, unscreened. All electrons are taken to have one mean free path λ, which isn't calculated. Correlations that make electrons heavier are left out."], "structure": {"cell": {"a": 9.349, "c": 9.382}, "sites": [["Sr", "8g", 0.0669, 0.1843, 0.3039], ["Sr", "8g", 0.0716, 0.3192, 0.9409], ["As", "2a", 0, 0, 0], ["As", "8g", 0.1277, 0.2508, 0.6225], ["S", "2c", 0, 0.5, 0.25]], "relaxed_in": "r²SCAN+rVV10", "starting_structure": "a guess, made by putting other elements into another crystal's structure, and relaxing or resizing it with learned potentials"}, "values": {"plasma_frequency_eV": 1.44, "rms_fermi_velocity_1e5_m_per_s": 2.04, "resistivity_times_mean_free_path_1e-16_ohm_m2": 52.5, "lowest_plasma_frequency_eV": 1.43, "highest_plasma_frequency_eV": 1.45, "resistivity_times_mean_free_path_along_best_axis_1e-16_ohm_m2": 52.5, "resistivity_times_mean_free_path_along_worst_axis_1e-16_ohm_m2": 52.6}, "ground_state": {"method": "r²SCAN+rVV10", "program": "dft", "energy_above_hull_meV_per_atom": 22, "magnetic_order": "none"}, "notes_on_the_results": {"notes": ["The plasma frequency is 1.43 eV in the ab plane and 1.45 along c, with a root mean square of 1.44. On their own k-mesh, these sums have 0.56 states per eV and atom at the Fermi level.", "The resistivity times λ is 52.5 × 10⁻¹⁶ Ω m² in the ab plane and 52.6 along c, with a harmonic mean of 52.5.", "The remaining notes are on the crystal's structure and ground state.", "The ground state's Fermi level lies about 0.4 eV below a gap of about 1.9 eV, with 1 hole between them for every 14 atoms."]}, "run_times": {"this_property": ["r²SCAN+rVV10 single point with band energies, 5 runs (14 atoms, 108 k-points): from 9 s (bands at 32 k-points) to 61 s (bands at 192 k-points) on 16 vCPUs, summing to 2.9 min.", "BoltzTraP2, band interpolation and Boltzmann transport, 3 runs (14 atoms, 5 bands): from 3 s (32 irreducible k-points) to 4 s (192 irreducible k-points) on 4 vCPUs (Intel Xeon), summing to 10 s.", "Together these used 48 vCPU-minutes."]}}